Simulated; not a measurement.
{"formula": "V12RhPt3", "space_group": "Pmmm", "property": "orbital make-up of the electronic states", "method": {"name": "r²SCAN, with Löwdin's projections of the states", "program": "our DFT code", "known_error": "In our tests on 61 crystals, our DFT code and VASP agreed within 0.05 eV on a centre and 1 point on a share nine times in ten, but another choice of orbitals often changes a share by 10 to 60% of itself, and typically moves a centre by 0.1 eV, or by 0.3 for an early metal's d and 0.7 for a metal's p."}, "notes": ["Our DFT code projects the states on free atoms' orbitals, made orthogonal by Löwdin's method, and our own script averages over energy, so counts and shares are approximate.", "A shell's centre is the mean energy of the middle 80% of its filled states, over all its element's atoms, and its marks are the means around their 10% and 90% points. Its count includes its share of the bonds, so a formally empty shell has one too.", "Energies are from the Fermi level, and states are counted down to −12 eV, or −17 for V 3d. A shell may have gaps between its marks, so its centre is a mean and needn't be a level. Weight in a distant band can pull a mark far out, and the centre too.", "Densities of states are of both spins, and are converged to about 5%, except beside narrow peaks and in dips. Those at the Fermi level are averaged over about 0.1 eV, so beside a steep edge they take in its tail.", "The rest of the states lies in shells that aren't named, such as most elements' outer s, or in no orbital, as between the atoms. Most metals' empty p shells aren't projected on, so their neighbours' counts and shares take in part of that weight.", "These states are calculated without spin–orbit coupling, which would split Pt 5d.", "The remaining notes are on the crystal's structure and ground state.", "r²SCAN can give a metal moments that are too large, or that the real one lacks, and can choose the wrong order."], "values": {"filled_shells": {"V 3d": {"electrons_per_atom": 3.9, "centre_eV": -1.87, "lower_mark_eV": -4.8, "upper_mark_eV": -0.5}, "Rh 4d": {"electrons_per_atom": 8.2, "centre_eV": -3.75, "lower_mark_eV": -4.6, "upper_mark_eV": -1.9}, "Pt 5d": {"electrons_per_atom": 8.7, "centre_eV": -4.93, "lower_mark_eV": -5.6, "upper_mark_eV": -3.0}}, "states_at_the_fermi_level_per_eV_per_atom": 1.06, "mean_states_per_eV_per_atom_in_ranges_from_the_fermi_level": {"−1.5 to 0 eV": 1.05, "−0.3 to 0 eV": 0.73, "0 to 0.3 eV": 1.26, "0 to 1.5 eV": 1.14}, "shares_at_the_fermi_level_percent": {"V 3d": 81, "Pt 5d": 8, "Rh 4d": 3, "the rest": 8}, "states_at_the_fermi_level_per_eV_per_atom_of_its_element": {"V 3d": 1.15, "Rh 4d": 0.51, "Pt 5d": 0.42}}, "structure": {"cell": {"a": 4.78, "b": 4.779, "c": 9.561}, "sites": [["V", "2i", 0.2519, 0, 0], ["V", "2j", 0.2495, 0, 0.5], ["V", "2r", 0, 0.5, 0.1238], ["V", "2r", 0, 0.5, 0.3734], ["V", "4v", 0.5, 0.2526, 0.2482], ["Rh", "1f", 0.5, 0.5, 0], ["Pt", "1h", 0.5, 0.5, 0.5], ["Pt", "2q", 0, 0, 0.249]], "relaxed_in": "r²SCAN", "starting_structure": "a guess, made by putting other elements into another crystal's structure, and relaxing or resizing it with learned potentials"}, "ground_state": {"method": "r²SCAN", "program": "our DFT code", "energy_above_hull_meV_per_atom": 3, "magnetic_order": "antiferromagnetic"}, "notes_on_the_results": {"notes": ["Within 1.5 eV of the Fermi level the density of states, per eV and atom and averaged over about 0.1 eV, is highest (1.87) at the lower end of that range. Within 1.5 eV of the Fermi level it is lowest (0.57) at −0.35 eV."]}, "run_times": {"this_property": ["Our DFT code, r²SCAN single point with density of states (16 atoms, 256 k-points, 1,372-point k-mesh for the density of states, spin-polarised): 5.3 min on 16 vCPUs (AMD EPYC)."]}}